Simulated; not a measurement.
{"series": "Adsorption of the compounds MCl4 on Si(100)-(2×1), with one OH and one H on each dimer, and every OH on the same side of the row", "what_changes": "the central atom M", "about": "These values are gathered from the members' own records, and the series may have further members that aren't given here. A pair of members is compared in the methods that have both. The methods disagree on it if two put it in opposite orders, each by more than any stated margin, and it's otherwise too close to tell if one is within that margin. Signs are counted likewise. A percentage is null where the mean size is within the margin. Agreement between methods doesn't show that they're right.", "quantities": [{"quantity": "adsorption energy, in eV", "methods_and_checks": ["Plane-wave PAW DFT, with one adsorbate in a periodic slab's cell. A learned potential proposed the poses, r²SCAN+rVV10 relaxed the best, and the other functionals took its lowest structure, which they relaxed again on metals and left as it was elsewhere, so another form may be lower in them. Each value is for the lowest structure found in which the adsorbate stays whole, counted from the clean slab and the free adsorbate, and is negative for binding. A member that reacted in every start, or in effect in its lowest structure, is missing. Reactions weren't searched for and no barrier was calculated, so a member with no remark on a lower product may be only metastable too. Members can also differ in their cell, as each one's coverage shows, and unlike surfaces in their slab's thickness and in how fully they're ended."], "members": [{"member": "SiCl4", "note": "0.8 per nm²; no bond to the surface; counted from a metastable form of the clean slab; its class is unchecked against measurements", "r²SCAN+rVV10": -0.36, "rev-vdW-DF2": -0.34, "RPBE-D3": -0.35, "HSE06-D3": -0.46, "ωB97M-V": -0.42}, {"member": "GeCl4", "note": "0.8 per nm²; no bond to the surface; counted from another form of the clean slab, 0.85 eV below its first in r²SCAN+rVV10; the search also met a lower product of a reaction, at -1.37 eV in r²SCAN+rVV10; its class is unchecked against measurements; its own record has a doubt", "r²SCAN+rVV10": -0.39, "rev-vdW-DF2": -0.37, "RPBE-D3": -0.38, "HSE06-D3": -0.49, "ωB97M-V": -0.43}, {"member": "ZrCl4", "note": "0.8 per nm²; Zr bonded to the surface's O at 2.39 Å; counted from a metastable form of the clean slab; its class is unchecked against measurements", "r²SCAN+rVV10": -1.25, "rev-vdW-DF2": -1.06, "RPBE-D3": -0.88, "HSE06-D3": -1.38, "ωB97M-V": -1.47}, {"member": "SnCl4", "note": "0.8 per nm²; Sn bonded to the surface's O at 2.26 Å, hydrogen-bonded; counted from a metastable form of the clean slab; the search also met a lower product of a reaction, at -1.48 eV in r²SCAN+rVV10; its class is unchecked against measurements", "r²SCAN+rVV10": -0.83, "rev-vdW-DF2": -0.71, "RPBE-D3": -0.54, "HSE06-D3": -0.88, "ωB97M-V": -0.9}, {"member": "HfCl4", "note": "0.8 per nm²; Hf bonded to the surface's O at 2.37 Å; counted from a metastable form of the clean slab; its class is unchecked against measurements", "r²SCAN+rVV10": -1.25, "rev-vdW-DF2": -1.05, "RPBE-D3": -0.87, "HSE06-D3": -1.36, "ωB97M-V": -1.45}], "agreement": {"margin": 0.05, "all methods": {"on_each_member's_sign": {"agree": 5, "disagree": 0}, "on_each_pair's_order": {"agree": 8, "disagree": 0, "too_close_to_tell": 2}}, "rev-vdW-DF2 against r²SCAN+rVV10": {"on_each_member's_sign": {"agree": 5, "disagree": 0}, "on_each_pair's_order": {"agree": 8, "disagree": 0, "too_close_to_tell": 2}, "mean_difference": 0.11, "mean_absolute_difference_as_percent_of_the_mean_size": 13.5, "mean_absolute_difference_in_changes_between_members_as_percent_of_their_mean_size": 20.1}, "RPBE-D3 against r²SCAN+rVV10": {"on_each_member's_sign": {"agree": 5, "disagree": 0}, "on_each_pair's_order": {"agree": 8, "disagree": 0, "too_close_to_tell": 2}, "mean_difference": 0.212, "mean_absolute_difference_as_percent_of_the_mean_size": 26.0, "mean_absolute_difference_in_changes_between_members_as_percent_of_their_mean_size": 41.7}, "HSE06-D3 against r²SCAN+rVV10": {"on_each_member's_sign": {"agree": 5, "disagree": 0}, "on_each_pair's_order": {"agree": 8, "disagree": 0, "too_close_to_tell": 2}, "mean_difference": -0.098, "mean_absolute_difference_as_percent_of_the_mean_size": 12.0, "mean_absolute_difference_in_changes_between_members_as_percent_of_their_mean_size": 6.4}, "ωB97M-V against r²SCAN+rVV10": {"on_each_member's_sign": {"agree": 5, "disagree": 0}, "on_each_pair's_order": {"agree": 8, "disagree": 0, "too_close_to_tell": 2}, "mean_difference": -0.118, "mean_absolute_difference_as_percent_of_the_mean_size": 14.5, "mean_absolute_difference_in_changes_between_members_as_percent_of_their_mean_size": 18.9}}}]}